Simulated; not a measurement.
{"series": "Ordered monolayers: R = 1H,1H,2H,2H-perfluorodecyl; Ge(111), with one H on each top Ge atom; 2.89 molecules per nm²", "what_changes": "the head", "about": "These values are gathered from the members' own records, and the series may have further members that aren't given here. A pair of members is compared in the methods that have both. The methods disagree on it if two put it in opposite orders, each by more than any stated margin, and it's otherwise too close to tell if one is within that margin. Signs are counted likewise. A percentage is null where the mean size is within the margin. Agreement between methods doesn't show that they're right.", "quantities": [{"quantity": "the energy of the equation, per molecule, in eV", "methods_and_checks": ["Plane-wave PAW DFT in VASP 6.6.1, at 0 K with no vibrations. rev-vdW-DF2 relaxed the structures, and r²SCAN+rVV10, optB88-vdW and BEEF-vdW are single points on those. These calculations missed our marks against measured monolayers, as their changes of work function are off by 69 to 87%, mostly too negative, and their energies are unchecked. A second, harder search of 55 random layers found a packing over 0.1 eV lower for 3 of them, by up to 0.3 eV (16%). It moved their changes of work function, which depend strongly on the packing, by about 0.14 eV (12%) on average, and by up to 1.6 eV."], "members": [{"member": "Ge–H* + R–CH=CH₂ → Ge–CH₂CH₂R*", "rev-vdW-DF2": -1.99, "r²SCAN+rVV10": -2.24, "optB88-vdW": -2.46, "BEEF-vdW": -1.98}, {"member": "Ge–H* + R–C≡CH → Ge–CH=CHR*", "rev-vdW-DF2": -2.56, "r²SCAN+rVV10": -2.83, "optB88-vdW": -3.06, "BEEF-vdW": -2.65}], "agreement": {"margin": 0.1, "all methods": {"on_each_member's_sign": {"agree": 2, "disagree": 0}, "on_each_pair's_order": {"agree": 1, "disagree": 0}}, "r²SCAN+rVV10 against rev-vdW-DF2": {"on_each_member's_sign": {"agree": 2, "disagree": 0}, "on_each_pair's_order": {"agree": 1, "disagree": 0}, "mean_difference": -0.26, "mean_absolute_difference_as_percent_of_the_mean_size": 11.4, "mean_absolute_difference_in_changes_between_members_as_percent_of_their_mean_size": 3.5}, "optB88-vdW against rev-vdW-DF2": {"on_each_member's_sign": {"agree": 2, "disagree": 0}, "on_each_pair's_order": {"agree": 1, "disagree": 0}, "mean_difference": -0.485, "mean_absolute_difference_as_percent_of_the_mean_size": 21.3, "mean_absolute_difference_in_changes_between_members_as_percent_of_their_mean_size": 5.3}, "BEEF-vdW against rev-vdW-DF2": {"on_each_member's_sign": {"agree": 2, "disagree": 0}, "on_each_pair's_order": {"agree": 1, "disagree": 0}, "mean_difference": -0.04, "mean_absolute_difference_as_percent_of_the_mean_size": 2.2, "mean_absolute_difference_in_changes_between_members_as_percent_of_their_mean_size": 17.5}}}, {"quantity": "the change of work function, in eV", "methods_and_checks": ["Plane-wave PAW DFT in VASP 6.6.1, at 0 K with no vibrations. rev-vdW-DF2 relaxed the structures, and r²SCAN+rVV10, optB88-vdW and BEEF-vdW are single points on those. These calculations missed our marks against measured monolayers, as their changes of work function are off by 69 to 87%, mostly too negative, and their energies are unchecked. A second, harder search of 55 random layers found a packing over 0.1 eV lower for 3 of them, by up to 0.3 eV (16%). It moved their changes of work function, which depend strongly on the packing, by about 0.14 eV (12%) on average, and by up to 1.6 eV."], "members": [{"member": "Ge–H* + R–CH=CH₂ → Ge–CH₂CH₂R*", "rev-vdW-DF2": 0.58, "r²SCAN+rVV10": 0.6, "optB88-vdW": 0.56, "BEEF-vdW": 0.58}, {"member": "Ge–H* + R–C≡CH → Ge–CH=CHR*", "rev-vdW-DF2": 0.92, "r²SCAN+rVV10": 0.92, "optB88-vdW": 0.91, "BEEF-vdW": 0.93}], "agreement": {"margin": 0.3, "all methods": {"on_each_member's_sign": {"agree": 2, "disagree": 0}, "on_each_pair's_order": {"agree": 1, "disagree": 0}}, "r²SCAN+rVV10 against rev-vdW-DF2": {"on_each_member's_sign": {"agree": 2, "disagree": 0}, "on_each_pair's_order": {"agree": 1, "disagree": 0}, "mean_difference": 0.01, "mean_absolute_difference_as_percent_of_the_mean_size": 1.3, "mean_absolute_difference_in_changes_between_members_as_percent_of_their_mean_size": 5.9}, "optB88-vdW against rev-vdW-DF2": {"on_each_member's_sign": {"agree": 2, "disagree": 0}, "on_each_pair's_order": {"agree": 1, "disagree": 0}, "mean_difference": -0.015, "mean_absolute_difference_as_percent_of_the_mean_size": 2.0, "mean_absolute_difference_in_changes_between_members_as_percent_of_their_mean_size": 2.9}, "BEEF-vdW against rev-vdW-DF2": {"on_each_member's_sign": {"agree": 2, "disagree": 0}, "on_each_pair's_order": {"agree": 1, "disagree": 0}, "mean_difference": 0.005, "mean_absolute_difference_as_percent_of_the_mean_size": 0.7, "mean_absolute_difference_in_changes_between_members_as_percent_of_their_mean_size": 2.9}}}]}